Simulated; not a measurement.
{"series": "Adsorption of ammonia and the primary amines, RNH2, on Si₀.₅Ge₀.₅(100)-(2×1), with one H on each dimer atom, beyond DFT", "what_changes": "the group R", "about": "These values are gathered from the members' own records, and the series may have further members that aren't given here. A pair of members is compared in the methods that have both. The methods disagree on it if two put it in opposite orders, each by more than any stated margin, and it's otherwise too close to tell if one is within that margin. Signs are counted likewise. A percentage is null where the mean size is within the margin. Agreement between methods doesn't show that they're right.", "quantities": [{"quantity": "adsorption energy, in eV", "methods_and_checks": ["Plane-wave PAW DFT, with one adsorbate in a periodic slab's cell. A learned potential proposed the poses, r²SCAN+rVV10 relaxed the best, and the other functionals took its lowest structure, which they relaxed again on metals and left as it was elsewhere, so another form may be lower in them. Each value is for the lowest structure found in which the adsorbate stays whole, counted from the clean slab and the free adsorbate, and is negative for binding. A member that reacted in every start, or in effect in its lowest structure, is missing. Reactions weren't searched for and no barrier was calculated, so a member with no remark on a lower product may be only metastable too. Members can also differ in their cell, as each one's coverage shows, and unlike surfaces in their slab's thickness and in how fully they're ended. The methods beyond DFT are single points on r²SCAN+rVV10's structures. The RPA takes the whole slab and PBEsol's orbitals, and rSE adds renormalised single excitations. A CCSD(T)-corrected value is RPA+rSE's on the slab, or failing that r²SCAN+rVV10's, plus CCSD(T)'s difference from it on a capped cluster."], "members": [{"member": "NH3", "note": "0.8 per nm²; no bond to the surface; in r²SCAN+rVV10 its class is unchecked against measurements; in RPA+rSE its class is unchecked against measurements", "RPA+rSE": -0.29, "RPA": -0.19, "r²SCAN+rVV10": -0.27, "rev-vdW-DF2": -0.25, "RPBE-D3": -0.24, "HSE06-D3": -0.28, "ωB97M-V": -0.32}, {"member": "MeNH2", "note": "0.8 per nm²; no bond to the surface; in r²SCAN+rVV10 its class is unchecked against measurements; in RPA+rSE its class is unchecked against measurements", "RPA+rSE": -0.34, "RPA": -0.22, "r²SCAN+rVV10": -0.31, "rev-vdW-DF2": -0.28, "RPBE-D3": -0.27, "HSE06-D3": -0.33, "ωB97M-V": -0.37}, {"member": "aniline", "note": "0.8 per nm²; no bond to the surface; in r²SCAN+rVV10 its class is unchecked against measurements; in RPA+rSE its class is unchecked against measurements", "RPA+rSE": -0.41, "RPA": -0.35, "r²SCAN+rVV10": -0.4, "rev-vdW-DF2": -0.39, "RPBE-D3": -0.41, "HSE06-D3": -0.51, "ωB97M-V": -0.49}], "agreement": {"margin": 0.05, "all methods": {"on_each_member's_sign": {"agree": 3, "disagree": 0}, "on_each_pair's_order": {"agree": 2, "disagree": 0, "too_close_to_tell": 1}}, "RPA against RPA+rSE": {"on_each_member's_sign": {"agree": 3, "disagree": 0}, "on_each_pair's_order": {"agree": 2, "disagree": 0, "too_close_to_tell": 1}, "mean_difference": 0.0933, "mean_absolute_difference_as_percent_of_the_mean_size": 26.9, "mean_absolute_difference_in_changes_between_members_as_percent_of_their_mean_size": 50.0}, "r²SCAN+rVV10 against RPA+rSE": {"on_each_member's_sign": {"agree": 3, "disagree": 0}, "on_each_pair's_order": {"agree": 2, "disagree": 0, "too_close_to_tell": 1}, "mean_difference": 0.02, "mean_absolute_difference_as_percent_of_the_mean_size": 5.8, "mean_absolute_difference_in_changes_between_members_as_percent_of_their_mean_size": 16.7}, "rev-vdW-DF2 against RPA+rSE": {"on_each_member's_sign": {"agree": 3, "disagree": 0}, "on_each_pair's_order": {"agree": 2, "disagree": 0, "too_close_to_tell": 1}, "mean_difference": 0.04, "mean_absolute_difference_as_percent_of_the_mean_size": 11.5, "mean_absolute_difference_in_changes_between_members_as_percent_of_their_mean_size": 33.3}, "RPBE-D3 against RPA+rSE": {"on_each_member's_sign": {"agree": 3, "disagree": 0}, "on_each_pair's_order": {"agree": 2, "disagree": 0, "too_close_to_tell": 1}, "mean_difference": 0.04, "mean_absolute_difference_as_percent_of_the_mean_size": 11.5, "mean_absolute_difference_in_changes_between_members_as_percent_of_their_mean_size": 58.3}, "HSE06-D3 against RPA+rSE": {"on_each_member's_sign": {"agree": 3, "disagree": 0}, "on_each_pair's_order": {"agree": 2, "disagree": 0, "too_close_to_tell": 1}, "mean_difference": -0.0267, "mean_absolute_difference_as_percent_of_the_mean_size": 11.5, "mean_absolute_difference_in_changes_between_members_as_percent_of_their_mean_size": 91.7}, "ωB97M-V against RPA+rSE": {"on_each_member's_sign": {"agree": 3, "disagree": 0}, "on_each_pair's_order": {"agree": 2, "disagree": 0, "too_close_to_tell": 1}, "mean_difference": -0.0467, "mean_absolute_difference_as_percent_of_the_mean_size": 13.5, "mean_absolute_difference_in_changes_between_members_as_percent_of_their_mean_size": 41.7}}}]}